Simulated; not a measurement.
{"material": "Fm-3m Fe₃Al(100) on Pm-3m BaZrO₃(100)", "family": "metals on semiconductors and insulators", "design": {"substrate": "BaZrO3", "film": "Fe3Al", "fit": 1}, "method": "One abrupt interface between two stoichiometric slabs in vacuum, at 0 K, with the film strained to the substrate. Indices are on the axes of each space group's standard setting. Each crystal was relaxed beforehand in r²SCAN+rVV10 in VASP. The learned potential PET-MAD ranked its faces and endings, and with D3 chose the arrangement, and but for magnetic metals and some other magnets set the film's thinning and inner displacements and each slab's far face, which DFT holds as they are. r²SCAN+rVV10 in our DFT code (PAW, 480 eV, dipole correction) relaxed up to 6 Å on each side of the interface, and the same atoms of each slab alone, for up to three pairs of endings. The values are those of the pair with the highest work of separation less the cost of its two cuts, which is the potential's less what the bare slabs gain in DFT. Band edges are those of the unstrained bulk crystals in HSE06, plus any spin–orbit shift from r²SCAN in VASP, lined up by the atoms' potentials in each slab's middle, and followed to the interface along any field there.", "check_against_measurements": {"summary": "The barriers were compared with published measurements on 249 pairs, whatever face was measured and with a pair's two barriers related by its measured gap, and were 0.45 eV off for electrons and 0.53 for holes (root mean square), with the largest misses on wide gaps. Their differences between two substrates under one metal beat predicting none, though for electrons only narrowly without the gaps of over 5 eV, but those between two metals on one substrate didn't: they were 0.44 eV off against 0.38, though 70% of those measured at 0.2 eV or more had the right sign. The works were compared with those of 62 pairs, mostly from liquid drops on ceramics or glass and then raised by 28% (the median by which the solid metals' calculated surface energies exceed their liquids' measured surface tensions), and were 0.76 J/m² too high on average, most of all on nitrides, SiC and diamond, and their differences were worse than predicting none (1.04 against 0.54 J/m²). The dipole is unchecked. Where two metals' barriers were calculated to differ by 0.65 eV or more, the measured difference was typically a third of that, so a ranking of metals is the calculation's, and may not hold in real contacts. The 25 electron barriers that were calculated at 0.6 eV or less, with 1.5 eV or more for holes, were 0.5 eV too low on average. About a fifth of the library was added after this comparison: most of its magnets, ordered alloys and semimetals, every crystal of over 24 atoms, and those with Pr, Nd or a noble gas. Eleven electron barriers with those metals, seven of them Cr's, were then 0.77 eV off, or 0.43 without Cr on BN, which was 2.2 eV too low. Three more were stopped unfinished.", "properties": {"electron barrier": {"bar": "missed, with an error in a change of substrate of 0.63 eV, against a bar of 0.40 and 1.31 for predicting no change", "least_change_taken_as_resolved": "0.65 eV"}, "hole barrier": {"bar": "missed, with an error in a change of substrate of 0.80 eV, against a bar of 0.40 and 1.71 for predicting no change", "least_change_taken_as_resolved": "0.8 eV"}}, "failed": {"a barrier's change between two metals on one substrate": "an error of 0.44 eV, against a bar of 0.40 and 0.38 for predicting no change", "work of separation": "an error in a change of 1.04 J/m², against a bar of 0.45 and 0.54 for predicting no change"}}, "known_limit": "Against measurements of liquid metals on crystals with a gap, this method's works of separation did worse than predicting no change. They are those of ideal, clean faces, and can be many times the measured ones, above all on diamond, SiC and nitrides.", "warnings": ["r²SCAN often makes a magnetic metal's moments too large, as it may Fe₃Al's.", "Nothing tests how far the two crystals would react in time, or whether this interface could be grown. Other faces, endings or oxygen contents can give very different values."], "substrate": {"formula": "BaZrO3", "space_group": "Pm-3m", "lattice_lengths_A": [4.195, 4.195, 4.195], "face": "(100)", "cells_in_the_ending": 1, "outer_planes_before_relaxing": "ZrO₂, BaO at 2.1 Å", "on_the_relaxed_bare_face": "each element's outermost atom lies at a depth of 0.0 Å for O, 0.0 Å for Zr and 1.9 Å for Ba", "hse06_gap_eV": 4.68, "r2scan_rvv10_gap_without_spin_orbit_coupling_eV": 3.74, "spin_orbit_coupling_included": true, "bare_ionisation_energy_eV": 6.45, "bare_electron_affinity_eV": 1.77}, "film": {"formula": "Fe3Al", "space_group": "Fm-3m", "lattice_lengths_A": [5.755, 5.755, 5.755], "face": "(100)", "cells_in_the_ending": 1, "outer_planes_before_relaxing": "Fe₂, FeAl at 1.4 Å, Fe₂ at 2.9 Å", "on_the_relaxed_bare_face": "each element's outermost atom lies at a depth of 0.0 Å for Fe and 1.5 Å for Al", "note": "The lattice lengths are the unstrained crystal's, and the bare levels the strained film's.", "bare_work_function_eV": 3.93}, "fit": "1 cell of Fe₃Al(100) on 1 of BaZrO₃(100), with [01-1] along [010], in 17.6 Å² and 41 atoms; the film is strained by +3.1% and +3.1% in the plane and −3.4% along its normal", "values": {"electron_barrier_eV": 1.41, "hole_barrier_eV": 3.27, "work_of_separation_J_per_m2": 2.68, "shortest_distance_across_A": 1.97, "interface_dipole_eV": 0.76}, "standard_errors": {}, "definitions": {"electron_barrier_eV": "The substrate's conduction edge less the Fermi level.", "hole_barrier_eV": "The Fermi level less the substrate's valence edge.", "work_of_separation_J_per_m2": "The energy to part the interface into two relaxed slabs, with the film still strained.", "shortest_distance_across_A": "The shortest distance between an atom of the substrate and one of the film.", "interface_dipole_eV": "How far joining raises the film's levels against the substrate's, from where a common vacuum level puts them."}, "search": ["the learned potential PET-MAD, with D3's dispersion, relaxed 32 placings of 4 pairs of endings, and has a work of separation of 3.89 J/m² for this one", "BaZrO₃ ends, before relaxing and in one cell of its face, in ZrO₂, BaO at 2.1 Å", "Fe₃Al ends, before relaxing and in one cell of its face, in Fe₂, FeAl at 1.4 Å, Fe₂ at 2.9 Å", "the potential has no spin, and was given Cr in place of Fe", "in the search, magnetic Fe₃Al kept its bulk's structure throughout"], "other_endings": ["in the same DFT with Fe₃Al ending in FeAl, Fe₂ at 1.4 Å, FeAl at 2.9 Å, which ranks 0.35 J/m² behind: electron barrier 0.89 eV, hole barrier 3.79 eV, dipole +1.08 eV and work of separation 2.28 J/m², with a bare work function of 3.74 eV for Fe₃Al and Al–O nearest across (its joined cell's furthest atom, of Fe, moved 0.15 Å)"], "bonding": "shortest distance across 1.97 Å (Fe–O, the film's atom first); contacts within 1.17 times their covalent radii and 0.7 Å of both atoms' shortest: Fe–O 11.4 per nm² at 1.97 Å, Fe–Zr 5.7 per nm² at 3.30 Å", "magnetism": ["bulk Fe₃Al is ferromagnetic, with 2.6 µB on Fe and 7.3 µB for each formula unit, which came lowest from 10 collinear starts in VASP's r²SCAN before it was relaxed, by 131 meV for each magnetic atom; longer and non-collinear orders weren't tried, and the real crystal's may differ", "in our DFT code's spheres, which differ from VASP's, its magnetic atoms nearest the interface have 2.7 µB on Fe, against 3.2 µB on Fe at the bare face; inside the slab they have 2.6 µB on Fe", "with spins started as in the bulk, the joined cell has 30.6 µB, and its parts 31.4"], "moments_of_the_structures_atoms_bohr_magnetons": [-0.0, 0.0, -0.0, 0.0, 0.0, -0.0, 0.0, -0.0, 0.0, -0.0, -0.0, -0.0, -0.0, -0.0, -0.0, -0.0, -0.0, -0.0, 0.0, 0.0, 0.0, -0.01, -0.1, 0.04, 0.04, 3.07, -0.1, 2.59, 2.59, 2.65, -0.11, 2.63, 2.63, 2.62, -0.11, 2.63, 2.63, 2.76, -0.12, 2.7, 2.7], "structure": {"cell_A": [[4.195, 0.0, 0.0], [0.0, 4.195, 0.0], [0.0, 0.0, 44.8]], "symbols": "Ba O Zr O O Ba O Zr O O Ba O Zr O O Ba O Zr O O Ba O Zr O O Fe Al Fe Fe Fe Al Fe Fe Fe Al Fe Fe Fe Al Fe Fe", "substrate_atoms": 25, "positions_from_the_learned_potential_A": [[0.01, 0.0, 7.31], [2.09, 2.09, 7.16], [2.1, 2.1, 9.2], [4.19, 2.09, 9.22], [2.1, 4.19, 9.22], [0.0, 4.19, 11.37], [2.1, 2.1, 11.35], [2.1, 2.1, 13.44], [0.0, 2.1, 13.44], [2.1, 0.0, 13.44], [0.0, 0.0, 15.54], [2.1, 2.1, 15.54], [2.1, 2.1, 17.63], [0.0, 2.1, 17.63], [2.1, 0.0, 17.63], [0.0, 0.0, 19.73], [2.1, 2.1, 19.73], [2.1, 2.1, 21.81], [0.0, 2.1, 21.84], [2.1, 0.0, 21.84], [4.19, 0.0, 23.91], [2.1, 2.1, 23.92], [2.1, 2.11, 26.01], [0.0, 2.1, 25.99], [2.1, 0.01, 25.99], [0.0, 0.01, 37.64], [2.1, 2.1, 37.64], [0.0, 2.1, 36.25], [2.1, 0.01, 36.25], [2.1, 2.1, 34.86], [0.0, 0.01, 34.86], [2.1, 0.01, 33.47], [0.0, 2.1, 33.47], [0.0, 0.01, 32.08], [2.1, 2.1, 32.08], [0.0, 2.1, 30.69], [2.1, 0.01, 30.69], [2.1, 2.1, 29.3], [0.0, 0.01, 29.3], [2.1, 0.01, 27.91], [0.0, 2.1, 27.91]], "relaxed_positions_A": [[0.01, 0.0, 7.31], [2.09, 2.09, 7.16], [2.1, 2.1, 9.2], [4.19, 2.09, 9.22], [2.1, 4.19, 9.22], [0.0, 4.19, 11.37], [2.1, 2.1, 11.35], [2.1, 2.1, 13.44], [0.0, 2.1, 13.44], [2.1, 0.0, 13.44], [0.0, 0.0, 15.54], [2.1, 2.1, 15.54], [2.1, 2.1, 17.63], [0.0, 2.1, 17.63], [2.1, 0.0, 17.63], [0.0, 0.0, 19.73], [2.1, 2.1, 19.73], [2.1, 2.1, 21.83], [-0.0, 2.1, 21.83], [2.1, 0.0, 21.83], [4.19, 0.0, 23.93], [2.1, 2.1, 23.92], [2.1, 2.1, 26.01], [-0.0, 2.1, 25.96], [2.1, 0.0, 25.96], [0.0, 0.01, 37.59], [2.1, 2.1, 37.59], [0.0, 2.1, 36.2], [2.1, 0.01, 36.2], [2.1, 2.1, 34.81], [0.0, 0.01, 34.81], [2.1, 0.01, 33.42], [0.0, 2.1, 33.42], [0.0, 0.01, 32.07], [2.1, 2.1, 32.08], [0.0, 2.11, 30.71], [2.1, 0.01, 30.71], [2.1, 2.1, 29.31], [0.0, 0.01, 29.39], [2.1, 0.0, 27.93], [-0.0, 2.11, 27.93]], "largest_force_eV_per_A": 0.012}, "run_times": ["structure search with the learned potential PET-MAD and D3 (41 atoms): 100 s on 16 vCPUs (Intel Xeon).", "r²SCAN+rVV10 potentials and edges of a bulk crystal in our DFT code (5 atoms): 5 s on 16 vCPUs (AMD EPYC).", "HSE06 band edges of a bulk crystal in our DFT code (5 atoms): 5 s on 16 vCPUs (AMD EPYC).", "r²SCAN+rVV10 relaxation of a slab in our DFT code, 4 runs (16 to 41 atoms): 17 to 357 s each on 16 vCPUs (AMD EPYC, Intel Xeon).", "r²SCAN+rVV10 single point of a slab in our DFT code, 5 runs (16 to 41 atoms): 24 to 231 s each on 16 vCPUs (AMD EPYC, Intel Xeon).", "r²SCAN+rVV10 relaxation of a slab in our DFT code (41 atoms): 1,529 s on 16 vCPUs (Intel Xeon)."]}